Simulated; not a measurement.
{"series": "Thermal ALD from Ir(CH2CHCHCH2)Cp and HCOOH", "what_changes": "the film or its face", "about": "These values are gathered from the members' own records, and the series may have further members that aren't given here. A pair of members is compared in the methods that have both. The methods disagree on it if two put it in opposite orders, each by more than any stated margin, and it's otherwise too close to tell if one is within that margin. Signs are counted likewise. A percentage is null where the mean size is within the margin. Agreement between methods doesn't show that they're right.", "quantities": [{"quantity": "the lowest temperature at which the film grows, limited or not, in K", "methods_and_checks": ["Our own mean-field simulations of thermal ALD on one face of the film, every 25 °C from 50 to 650 °C, with rate constants from plane-wave DFT: rev-vdW-DF2's structures and vibrations, and each functional's single points. Doses are 10 Pa of the precursor for 2 s and 100 Pa of each co-reactant for 10 s. optB88-vdW is close kin to rev-vdW-DF2, and RPBE has no dispersion, which can give a molecule a false barrier to landing. The model has only the film's own surface and buries free carbon only where a quantity says so, so it can miss the decomposition that ends a real window. It assumes that by-products never return, so that an uphill cycle can run, that a dose of Si or B limits itself, and that just one layer of a compound film can react in a cycle, and mixes freely. It also assumes that H and a co-reactant's own species don't crowd the precursor's, though in DFT's layers they do. Many windows rest on that, so a note gives rev-vdW-DF2's value with shared crowding where it differs. Each cycle has its own list of steps, whose choice can change a carbon-bearing precursor's growth hundreds of times, and decide whether there is any. A full layer can jam, since a step's products need their whole size in it, which can give a false lack of growth. Growth can be very sensitive to those sizes: making one residue 7% smaller cut one cycle's a hundredfold, and giving fragments that differ only in H their own sizes, in place of one, moved some onsets by over 200 K, in several functionals alike. Growth counts as the film's where it's near its composition, the precursor doesn't go on depositing with its residues, and no one foreign solid stays favoured, with over one atom a nm² of its foreign elements on the face, through all the doses (in unlimited growth, the precursor's) of the last cycle, or of most of the last ones where they swing. One usually is after some dose, so a real film may be impure. Growth doesn't count as self-limited where a longer dose of the precursor, or of a co-reactant with Al or Zn, was found to raise the deposit steeply, to several layers. All four functionals put every checked deposition from a halide, a carbonyl or RuO4 too far uphill, by about half of its enthalpy's mean size, so a lack of growth, or etching, may be false even where they agree. This model missed our pass mark against published processes (70% of each outcome right, and temperatures within 50 K, better than guessing their median and 75% in order). So did an earlier version, whose cases guided its changes. It ran at its own doses, on flat faces, and is fitted to no case, but wasn't built blind to any. Growth counted, self-limited or not, at any temperature that the paper tried, unless one foreign solid stayed favoured. The figures are rev-vdW-DF2's. Its new cases are too few for a pass. Of 6 processes that grew the metal, it grew it in 3, but all of those are just old cases with one more dose. In 6 that grew an oxide or a nitride, it grew no metal, but nothing else either. For 7 precursors, its temperatures of decomposition were a mean 219 K from the published ones (42% of the absolute temperature; +162 K with its sign), or 120 K (23%; +40 K) if their carbon can become graphite, against 85 K for guessing their median. Many of the published ones are only upper bounds, and one is disputed. On the old cases, which are no test of the changes, it grew the metal in 19 of the 24 that did (RPBE in 4, and rev-vdW-DF2 in 2 if every adsorbate crowds every other), and wrongly in 3 of the 11 that didn't. It was off by 78 K (16%; +58 K) in 18 lowest reported temperatures of growth, against 47 K for guessing, and by 267 K (50%; +255 K) in 8 of decomposition, or 126 K (24%; +37 K) with graphite, against 86 K. Temperatures outside 50 to 650 °C count as those ends, and without graphite 9 of the 15 precursors didn't decompose below 650 °C. Most of the processes that grew the metal burn the ligands of Ru, Rh or Ir, and none confirms the model's growth from a chloride, or of a silicide or an aluminide. The model also missed our pass mark on published processes for Co, Cu, Ni, Pt, W and four nitrides, with no silicide or aluminide among them. They were listed beforehand, but the model was then changed after runs on closely related cycles, and a few weren't calculated. In rev-vdW-DF2 it grew the metal in 13 of 15 that did (7 if every adsorbate crowds every other, and 4 in RPBE), though two of those were only a Cu precursor's own decomposition. The count stayed at 13 until more of nitrogen's steps were added, which made it 14, but that came after these results had been seen, so the gain is no test. It grew the metal in just 2 of 12 more that had been set aside as poorer tests. It grew a conducting nitride in 2 of 10 that did, and only from 450 °C. Of 28 that gave an oxide, another nitride or nothing, it wrongly grew the conductor in 11 (4 with that crowding), and nothing in 14. With O₂ or O₃ as the only co-reactant, all 12 processes of Co, Cu, Ni and W really gave oxides, but it gave the metal in 7. It was off by a mean 122 K (23% of the absolute temperature; +89 K with its sign) in 11 lowest reported temperatures of growth, most of all on the nitrides, against 79 K for guessing their median. In 11 temperatures of decomposition, many only bounds and none on Cu or Ni, it was off by 264 K (51%; +264 K), or 135 K (26%; +84 K) with graphite, against 66 K. Those figures count as 650 °C the 2 that didn't grow below that, and the 7 that didn't decompose (1 with graphite)."], "members": [{"member": "Ir(100)", "note": "None up to 923 K in optB88-vdW and RPBE. With shared crowding, none. The cycles already deposit from 573 K in rev-vdW-DF2 (solid C), 623 K in r²SCAN+rVV10 (solid C) and 573 K in optB88-vdW (solid C), and only the favouring of that solid keeps this from counting. How much of it would form wasn't calculated. The precursor's carbon has no sink in the model's main runs, so any that stays shuts the face, and limits the growth by assumption. A lack of deposition by the precursor alone, or a window's upper end, is therefore no sign that it's stable. In the other limit, if its carbon can also become graphite with no barrier, which may be too easy, the precursor alone first goes on depositing at 225 °C in rev-vdW-DF2. Only bare C atoms and chains become graphite, so any other fragments can jam the face, and delay that by over 100 K. At 300 and 375 °C in rev-vdW-DF2; 350 °C in r²SCAN+rVV10; 300 °C in optB88-vdW the cycles don't settle, but swing, and their mean is given. Such swings need the model's uniform layer, and may not be real.", "r²SCAN+rVV10": 898.0}, {"member": "Ir(111)", "note": "None up to 923 K in RPBE. The cycles already deposit from 748 K in rev-vdW-DF2 (solid C), 748 K in r²SCAN+rVV10 (solid C) and 698 K in optB88-vdW (solid C), and only the favouring of that solid keeps this from counting. How much of it would form wasn't calculated. The precursor's carbon has no sink in the model's main runs, so any that stays shuts the face, and limits the growth by assumption. A lack of deposition by the precursor alone, or a window's upper end, is therefore no sign that it's stable. In the other limit, if its carbon can also become graphite with no barrier, which may be too easy, the precursor alone first goes on depositing at 475 °C in rev-vdW-DF2. Only bare C atoms and chains become graphite, so any other fragments can jam the face, and delay that by over 100 K. At 500 °C in rev-vdW-DF2 the cycles don't settle, but swing, and their mean is given. Such swings need the model's uniform layer, and may not be real.", "rev-vdW-DF2": 773.0, "optB88-vdW": 723.0}, {"member": "Ir(211)", "note": "None up to 923 K in RPBE. With shared crowding, none. The cycles already deposit from 448 K in rev-vdW-DF2 (solid C), 673 K in r²SCAN+rVV10 (solid C), 423 K in optB88-vdW (solid C) and 773 K in RPBE (solid C), and only the favouring of that solid keeps this from counting. How much of it would form wasn't calculated. In the model all sites are alike, and each fragment and top has the best place that was found, so on this face every site can act as the step's edge, and the terraces have no paths of their own. As the precursor lands, a ligand already lets go of much of its hold on the metal, so its binding includes that, and its first barriers aren't those of the whole molecule. Whether a search finds such a form is partly chance, and can make similar precursors' binding differ by over 2 eV. The precursor's carbon has no sink in the model's main runs, so any that stays shuts the face, and limits the growth by assumption. A lack of deposition by the precursor alone, or a window's upper end, is therefore no sign that it's stable. In the other limit, if its carbon can also become graphite with no barrier, which may be too easy, the precursor alone first goes on depositing at 375 °C in rev-vdW-DF2. Only bare C atoms and chains become graphite, so any other fragments can jam the face, and delay that by over 100 K. At 375 to 400 and 450 °C in rev-vdW-DF2; 475 °C in r²SCAN+rVV10; 400 and 475 °C in optB88-vdW the cycles don't settle, but swing, and their mean is given. Such swings need the model's uniform layer, and may not be real.", "rev-vdW-DF2": 723.0, "r²SCAN+rVV10": 748.0, "optB88-vdW": 748.0}]}, {"quantity": "the lowest temperature at which the precursor by itself goes on depositing its metal, or a carbide, nitride, oxide or phosphide of it, in K", "methods_and_checks": ["Our own mean-field simulations of thermal ALD on one face of the film, every 25 °C from 50 to 650 °C, with rate constants from plane-wave DFT: rev-vdW-DF2's structures and vibrations, and each functional's single points. Doses are 10 Pa of the precursor for 2 s and 100 Pa of each co-reactant for 10 s. optB88-vdW is close kin to rev-vdW-DF2, and RPBE has no dispersion, which can give a molecule a false barrier to landing. The model has only the film's own surface and buries free carbon only where a quantity says so, so it can miss the decomposition that ends a real window. It assumes that by-products never return, so that an uphill cycle can run, that a dose of Si or B limits itself, and that just one layer of a compound film can react in a cycle, and mixes freely. It also assumes that H and a co-reactant's own species don't crowd the precursor's, though in DFT's layers they do. Many windows rest on that, so a note gives rev-vdW-DF2's value with shared crowding where it differs. Each cycle has its own list of steps, whose choice can change a carbon-bearing precursor's growth hundreds of times, and decide whether there is any. A full layer can jam, since a step's products need their whole size in it, which can give a false lack of growth. Growth can be very sensitive to those sizes: making one residue 7% smaller cut one cycle's a hundredfold, and giving fragments that differ only in H their own sizes, in place of one, moved some onsets by over 200 K, in several functionals alike. Growth counts as the film's where it's near its composition, the precursor doesn't go on depositing with its residues, and no one foreign solid stays favoured, with over one atom a nm² of its foreign elements on the face, through all the doses (in unlimited growth, the precursor's) of the last cycle, or of most of the last ones where they swing. One usually is after some dose, so a real film may be impure. Growth doesn't count as self-limited where a longer dose of the precursor, or of a co-reactant with Al or Zn, was found to raise the deposit steeply, to several layers. All four functionals put every checked deposition from a halide, a carbonyl or RuO4 too far uphill, by about half of its enthalpy's mean size, so a lack of growth, or etching, may be false even where they agree. This model missed our pass mark against published processes (70% of each outcome right, and temperatures within 50 K, better than guessing their median and 75% in order). So did an earlier version, whose cases guided its changes. It ran at its own doses, on flat faces, and is fitted to no case, but wasn't built blind to any. Growth counted, self-limited or not, at any temperature that the paper tried, unless one foreign solid stayed favoured. The figures are rev-vdW-DF2's. Its new cases are too few for a pass. Of 6 processes that grew the metal, it grew it in 3, but all of those are just old cases with one more dose. In 6 that grew an oxide or a nitride, it grew no metal, but nothing else either. For 7 precursors, its temperatures of decomposition were a mean 219 K from the published ones (42% of the absolute temperature; +162 K with its sign), or 120 K (23%; +40 K) if their carbon can become graphite, against 85 K for guessing their median. Many of the published ones are only upper bounds, and one is disputed. On the old cases, which are no test of the changes, it grew the metal in 19 of the 24 that did (RPBE in 4, and rev-vdW-DF2 in 2 if every adsorbate crowds every other), and wrongly in 3 of the 11 that didn't. It was off by 78 K (16%; +58 K) in 18 lowest reported temperatures of growth, against 47 K for guessing, and by 267 K (50%; +255 K) in 8 of decomposition, or 126 K (24%; +37 K) with graphite, against 86 K. Temperatures outside 50 to 650 °C count as those ends, and without graphite 9 of the 15 precursors didn't decompose below 650 °C. Most of the processes that grew the metal burn the ligands of Ru, Rh or Ir, and none confirms the model's growth from a chloride, or of a silicide or an aluminide. The model also missed our pass mark on published processes for Co, Cu, Ni, Pt, W and four nitrides, with no silicide or aluminide among them. They were listed beforehand, but the model was then changed after runs on closely related cycles, and a few weren't calculated. In rev-vdW-DF2 it grew the metal in 13 of 15 that did (7 if every adsorbate crowds every other, and 4 in RPBE), though two of those were only a Cu precursor's own decomposition. The count stayed at 13 until more of nitrogen's steps were added, which made it 14, but that came after these results had been seen, so the gain is no test. It grew the metal in just 2 of 12 more that had been set aside as poorer tests. It grew a conducting nitride in 2 of 10 that did, and only from 450 °C. Of 28 that gave an oxide, another nitride or nothing, it wrongly grew the conductor in 11 (4 with that crowding), and nothing in 14. With O₂ or O₃ as the only co-reactant, all 12 processes of Co, Cu, Ni and W really gave oxides, but it gave the metal in 7. It was off by a mean 122 K (23% of the absolute temperature; +89 K with its sign) in 11 lowest reported temperatures of growth, most of all on the nitrides, against 79 K for guessing their median. In 11 temperatures of decomposition, many only bounds and none on Cu or Ni, it was off by 264 K (51%; +264 K), or 135 K (26%; +84 K) with graphite, against 66 K. Those figures count as 650 °C the 2 that didn't grow below that, and the 7 that didn't decompose (1 with graphite)."], "members": [{"member": "Ir(100)", "note": "No temperature can be given in rev-vdW-DF2, r²SCAN+rVV10 and RPBE. The precursor's carbon has no sink in the model's main runs, so any that stays shuts the face, and limits the growth by assumption. A lack of deposition by the precursor alone, or a window's upper end, is therefore no sign that it's stable. In the other limit, if its carbon can also become graphite with no barrier, which may be too easy, the precursor alone first goes on depositing at 225 °C in rev-vdW-DF2. Only bare C atoms and chains become graphite, so any other fragments can jam the face, and delay that by over 100 K.", "optB88-vdW": 698.0}, {"member": "Ir(111)", "note": "No temperature can be given in RPBE. With shared crowding, 773 K. The precursor's carbon has no sink in the model's main runs, so any that stays shuts the face, and limits the growth by assumption. A lack of deposition by the precursor alone, or a window's upper end, is therefore no sign that it's stable. In the other limit, if its carbon can also become graphite with no barrier, which may be too easy, the precursor alone first goes on depositing at 475 °C in rev-vdW-DF2. Only bare C atoms and chains become graphite, so any other fragments can jam the face, and delay that by over 100 K.", "rev-vdW-DF2": 848.0, "r²SCAN+rVV10": 873.0, "optB88-vdW": 848.0}, {"member": "Ir(211)", "note": "No temperature can be given in r²SCAN+rVV10 and RPBE. With shared crowding, none. In the model all sites are alike, and each fragment and top has the best place that was found, so on this face every site can act as the step's edge, and the terraces have no paths of their own. As the precursor lands, a ligand already lets go of much of its hold on the metal, so its binding includes that, and its first barriers aren't those of the whole molecule. Whether a search finds such a form is partly chance, and can make similar precursors' binding differ by over 2 eV. The precursor's carbon has no sink in the model's main runs, so any that stays shuts the face, and limits the growth by assumption. A lack of deposition by the precursor alone, or a window's upper end, is therefore no sign that it's stable. In the other limit, if its carbon can also become graphite with no barrier, which may be too easy, the precursor alone first goes on depositing at 375 °C in rev-vdW-DF2. Only bare C atoms and chains become graphite, so any other fragments can jam the face, and delay that by over 100 K.", "rev-vdW-DF2": 898.0, "optB88-vdW": 848.0}], "agreement": {"margin": 25.0, "all methods": {"on_each_member's_sign": {"agree": 2, "disagree": 0}, "on_each_pair's_order": {"agree": 0, "disagree": 0, "too_close_to_tell": 1}}, "rev-vdW-DF2 against optB88-vdW": {"on_each_member's_sign": {"agree": 2, "disagree": 0}, "on_each_pair's_order": {"agree": 0, "disagree": 0, "too_close_to_tell": 1}, "mean_difference": 25.0, "mean_absolute_difference_as_percent_of_the_mean_size": 2.9, "mean_absolute_difference_in_changes_between_members_as_percent_of_their_mean_size": null}}}, {"quantity": "the lowest temperature at which one dose of the precursor by itself leaves a C atom a nm² in broken ligands, in K", "methods_and_checks": ["Our own mean-field simulations of thermal ALD on one face of the film, every 25 °C from 50 to 650 °C, with rate constants from plane-wave DFT: rev-vdW-DF2's structures and vibrations, and each functional's single points. Doses are 10 Pa of the precursor for 2 s and 100 Pa of each co-reactant for 10 s. optB88-vdW is close kin to rev-vdW-DF2, and RPBE has no dispersion, which can give a molecule a false barrier to landing. The model has only the film's own surface and buries free carbon only where a quantity says so, so it can miss the decomposition that ends a real window. It assumes that by-products never return, so that an uphill cycle can run, that a dose of Si or B limits itself, and that just one layer of a compound film can react in a cycle, and mixes freely. It also assumes that H and a co-reactant's own species don't crowd the precursor's, though in DFT's layers they do. Many windows rest on that, so a note gives rev-vdW-DF2's value with shared crowding where it differs. Each cycle has its own list of steps, whose choice can change a carbon-bearing precursor's growth hundreds of times, and decide whether there is any. A full layer can jam, since a step's products need their whole size in it, which can give a false lack of growth. Growth can be very sensitive to those sizes: making one residue 7% smaller cut one cycle's a hundredfold, and giving fragments that differ only in H their own sizes, in place of one, moved some onsets by over 200 K, in several functionals alike. Growth counts as the film's where it's near its composition, the precursor doesn't go on depositing with its residues, and no one foreign solid stays favoured, with over one atom a nm² of its foreign elements on the face, through all the doses (in unlimited growth, the precursor's) of the last cycle, or of most of the last ones where they swing. One usually is after some dose, so a real film may be impure. Growth doesn't count as self-limited where a longer dose of the precursor, or of a co-reactant with Al or Zn, was found to raise the deposit steeply, to several layers. All four functionals put every checked deposition from a halide, a carbonyl or RuO4 too far uphill, by about half of its enthalpy's mean size, so a lack of growth, or etching, may be false even where they agree. This model missed our pass mark against published processes (70% of each outcome right, and temperatures within 50 K, better than guessing their median and 75% in order). So did an earlier version, whose cases guided its changes. It ran at its own doses, on flat faces, and is fitted to no case, but wasn't built blind to any. Growth counted, self-limited or not, at any temperature that the paper tried, unless one foreign solid stayed favoured. The figures are rev-vdW-DF2's. Its new cases are too few for a pass. Of 6 processes that grew the metal, it grew it in 3, but all of those are just old cases with one more dose. In 6 that grew an oxide or a nitride, it grew no metal, but nothing else either. For 7 precursors, its temperatures of decomposition were a mean 219 K from the published ones (42% of the absolute temperature; +162 K with its sign), or 120 K (23%; +40 K) if their carbon can become graphite, against 85 K for guessing their median. Many of the published ones are only upper bounds, and one is disputed. On the old cases, which are no test of the changes, it grew the metal in 19 of the 24 that did (RPBE in 4, and rev-vdW-DF2 in 2 if every adsorbate crowds every other), and wrongly in 3 of the 11 that didn't. It was off by 78 K (16%; +58 K) in 18 lowest reported temperatures of growth, against 47 K for guessing, and by 267 K (50%; +255 K) in 8 of decomposition, or 126 K (24%; +37 K) with graphite, against 86 K. Temperatures outside 50 to 650 °C count as those ends, and without graphite 9 of the 15 precursors didn't decompose below 650 °C. Most of the processes that grew the metal burn the ligands of Ru, Rh or Ir, and none confirms the model's growth from a chloride, or of a silicide or an aluminide. The model also missed our pass mark on published processes for Co, Cu, Ni, Pt, W and four nitrides, with no silicide or aluminide among them. They were listed beforehand, but the model was then changed after runs on closely related cycles, and a few weren't calculated. In rev-vdW-DF2 it grew the metal in 13 of 15 that did (7 if every adsorbate crowds every other, and 4 in RPBE), though two of those were only a Cu precursor's own decomposition. The count stayed at 13 until more of nitrogen's steps were added, which made it 14, but that came after these results had been seen, so the gain is no test. It grew the metal in just 2 of 12 more that had been set aside as poorer tests. It grew a conducting nitride in 2 of 10 that did, and only from 450 °C. Of 28 that gave an oxide, another nitride or nothing, it wrongly grew the conductor in 11 (4 with that crowding), and nothing in 14. With O₂ or O₃ as the only co-reactant, all 12 processes of Co, Cu, Ni and W really gave oxides, but it gave the metal in 7. It was off by a mean 122 K (23% of the absolute temperature; +89 K with its sign) in 11 lowest reported temperatures of growth, most of all on the nitrides, against 79 K for guessing their median. In 11 temperatures of decomposition, many only bounds and none on Cu or Ni, it was off by 264 K (51%; +264 K), or 135 K (26%; +84 K) with graphite, against 66 K. Those figures count as 650 °C the 2 that didn't grow below that, and the 7 that didn't decompose (1 with graphite)."], "members": [{"member": "Ir(100)", "note": "None up to 923 K in RPBE. Perhaps lower in rev-vdW-DF2, r²SCAN+rVV10 and optB88-vdW. The precursor's carbon has no sink in the model's main runs, so any that stays shuts the face, and limits the growth by assumption. A lack of deposition by the precursor alone, or a window's upper end, is therefore no sign that it's stable. In the other limit, if its carbon can also become graphite with no barrier, which may be too easy, the precursor alone first goes on depositing at 225 °C in rev-vdW-DF2. Only bare C atoms and chains become graphite, so any other fragments can jam the face, and delay that by over 100 K.", "rev-vdW-DF2": 323.0, "r²SCAN+rVV10": 323.0, "optB88-vdW": 323.0}, {"member": "Ir(111)", "note": "None up to 923 K in RPBE. Perhaps lower in rev-vdW-DF2, r²SCAN+rVV10 and optB88-vdW. The precursor's carbon has no sink in the model's main runs, so any that stays shuts the face, and limits the growth by assumption. A lack of deposition by the precursor alone, or a window's upper end, is therefore no sign that it's stable. In the other limit, if its carbon can also become graphite with no barrier, which may be too easy, the precursor alone first goes on depositing at 475 °C in rev-vdW-DF2. Only bare C atoms and chains become graphite, so any other fragments can jam the face, and delay that by over 100 K.", "rev-vdW-DF2": 323.0, "r²SCAN+rVV10": 323.0, "optB88-vdW": 323.0}, {"member": "Ir(211)", "note": "Perhaps lower in rev-vdW-DF2, r²SCAN+rVV10, optB88-vdW and RPBE. In the model all sites are alike, and each fragment and top has the best place that was found, so on this face every site can act as the step's edge, and the terraces have no paths of their own. As the precursor lands, a ligand already lets go of much of its hold on the metal, so its binding includes that, and its first barriers aren't those of the whole molecule. Whether a search finds such a form is partly chance, and can make similar precursors' binding differ by over 2 eV. The precursor's carbon has no sink in the model's main runs, so any that stays shuts the face, and limits the growth by assumption. A lack of deposition by the precursor alone, or a window's upper end, is therefore no sign that it's stable. In the other limit, if its carbon can also become graphite with no barrier, which may be too easy, the precursor alone first goes on depositing at 375 °C in rev-vdW-DF2. Only bare C atoms and chains become graphite, so any other fragments can jam the face, and delay that by over 100 K.", "rev-vdW-DF2": 323.0, "r²SCAN+rVV10": 323.0, "optB88-vdW": 323.0, "RPBE": 323.0}], "agreement": {"margin": 25.0, "all methods but RPBE": {"on_each_member's_sign": {"agree": 3, "disagree": 0}, "on_each_pair's_order": {"agree": 0, "disagree": 0, "too_close_to_tell": 3}}, "all methods": {"on_each_member's_sign": {"agree": 3, "disagree": 0}, "on_each_pair's_order": {"agree": 0, "disagree": 0, "too_close_to_tell": 3}}, "r²SCAN+rVV10 against rev-vdW-DF2": {"on_each_member's_sign": {"agree": 3, "disagree": 0}, "on_each_pair's_order": {"agree": 0, "disagree": 0, "too_close_to_tell": 3}, "mean_difference": 0.0, "mean_absolute_difference_as_percent_of_the_mean_size": 0.0, "mean_absolute_difference_in_changes_between_members_as_percent_of_their_mean_size": null}, "optB88-vdW against rev-vdW-DF2": {"on_each_member's_sign": {"agree": 3, "disagree": 0}, "on_each_pair's_order": {"agree": 0, "disagree": 0, "too_close_to_tell": 3}, "mean_difference": 0.0, "mean_absolute_difference_as_percent_of_the_mean_size": 0.0, "mean_absolute_difference_in_changes_between_members_as_percent_of_their_mean_size": null}}}, {"quantity": "the lowest temperature at which the precursor by itself goes on depositing if its carbon can also become graphite with no barrier, in K", "methods_and_checks": ["Our own mean-field simulations of thermal ALD on one face of the film, every 25 °C from 50 to 650 °C, with rate constants from plane-wave DFT: rev-vdW-DF2's structures and vibrations, and each functional's single points. Doses are 10 Pa of the precursor for 2 s and 100 Pa of each co-reactant for 10 s. optB88-vdW is close kin to rev-vdW-DF2, and RPBE has no dispersion, which can give a molecule a false barrier to landing. The model has only the film's own surface and buries free carbon only where a quantity says so, so it can miss the decomposition that ends a real window. It assumes that by-products never return, so that an uphill cycle can run, that a dose of Si or B limits itself, and that just one layer of a compound film can react in a cycle, and mixes freely. It also assumes that H and a co-reactant's own species don't crowd the precursor's, though in DFT's layers they do. Many windows rest on that, so a note gives rev-vdW-DF2's value with shared crowding where it differs. Each cycle has its own list of steps, whose choice can change a carbon-bearing precursor's growth hundreds of times, and decide whether there is any. A full layer can jam, since a step's products need their whole size in it, which can give a false lack of growth. Growth can be very sensitive to those sizes: making one residue 7% smaller cut one cycle's a hundredfold, and giving fragments that differ only in H their own sizes, in place of one, moved some onsets by over 200 K, in several functionals alike. Growth counts as the film's where it's near its composition, the precursor doesn't go on depositing with its residues, and no one foreign solid stays favoured, with over one atom a nm² of its foreign elements on the face, through all the doses (in unlimited growth, the precursor's) of the last cycle, or of most of the last ones where they swing. One usually is after some dose, so a real film may be impure. Growth doesn't count as self-limited where a longer dose of the precursor, or of a co-reactant with Al or Zn, was found to raise the deposit steeply, to several layers. All four functionals put every checked deposition from a halide, a carbonyl or RuO4 too far uphill, by about half of its enthalpy's mean size, so a lack of growth, or etching, may be false even where they agree. This model missed our pass mark against published processes (70% of each outcome right, and temperatures within 50 K, better than guessing their median and 75% in order). So did an earlier version, whose cases guided its changes. It ran at its own doses, on flat faces, and is fitted to no case, but wasn't built blind to any. Growth counted, self-limited or not, at any temperature that the paper tried, unless one foreign solid stayed favoured. The figures are rev-vdW-DF2's. Its new cases are too few for a pass. Of 6 processes that grew the metal, it grew it in 3, but all of those are just old cases with one more dose. In 6 that grew an oxide or a nitride, it grew no metal, but nothing else either. For 7 precursors, its temperatures of decomposition were a mean 219 K from the published ones (42% of the absolute temperature; +162 K with its sign), or 120 K (23%; +40 K) if their carbon can become graphite, against 85 K for guessing their median. Many of the published ones are only upper bounds, and one is disputed. On the old cases, which are no test of the changes, it grew the metal in 19 of the 24 that did (RPBE in 4, and rev-vdW-DF2 in 2 if every adsorbate crowds every other), and wrongly in 3 of the 11 that didn't. It was off by 78 K (16%; +58 K) in 18 lowest reported temperatures of growth, against 47 K for guessing, and by 267 K (50%; +255 K) in 8 of decomposition, or 126 K (24%; +37 K) with graphite, against 86 K. Temperatures outside 50 to 650 °C count as those ends, and without graphite 9 of the 15 precursors didn't decompose below 650 °C. Most of the processes that grew the metal burn the ligands of Ru, Rh or Ir, and none confirms the model's growth from a chloride, or of a silicide or an aluminide. The model also missed our pass mark on published processes for Co, Cu, Ni, Pt, W and four nitrides, with no silicide or aluminide among them. They were listed beforehand, but the model was then changed after runs on closely related cycles, and a few weren't calculated. In rev-vdW-DF2 it grew the metal in 13 of 15 that did (7 if every adsorbate crowds every other, and 4 in RPBE), though two of those were only a Cu precursor's own decomposition. The count stayed at 13 until more of nitrogen's steps were added, which made it 14, but that came after these results had been seen, so the gain is no test. It grew the metal in just 2 of 12 more that had been set aside as poorer tests. It grew a conducting nitride in 2 of 10 that did, and only from 450 °C. Of 28 that gave an oxide, another nitride or nothing, it wrongly grew the conductor in 11 (4 with that crowding), and nothing in 14. With O₂ or O₃ as the only co-reactant, all 12 processes of Co, Cu, Ni and W really gave oxides, but it gave the metal in 7. It was off by a mean 122 K (23% of the absolute temperature; +89 K with its sign) in 11 lowest reported temperatures of growth, most of all on the nitrides, against 79 K for guessing their median. In 11 temperatures of decomposition, many only bounds and none on Cu or Ni, it was off by 264 K (51%; +264 K), or 135 K (26%; +84 K) with graphite, against 66 K. Those figures count as 650 °C the 2 that didn't grow below that, and the 7 that didn't decompose (1 with graphite)."], "members": [{"member": "Ir(100)", "note": "No temperature can be given in RPBE. With shared crowding, 523 K. The precursor's carbon has no sink in the model's main runs, so any that stays shuts the face, and limits the growth by assumption. A lack of deposition by the precursor alone, or a window's upper end, is therefore no sign that it's stable. In the other limit, if its carbon can also become graphite with no barrier, which may be too easy, the precursor alone first goes on depositing at 225 °C in rev-vdW-DF2. Only bare C atoms and chains become graphite, so any other fragments can jam the face, and delay that by over 100 K.", "rev-vdW-DF2": 498.0, "optB88-vdW": 523.0}, {"member": "Ir(111)", "note": "No temperature can be given in RPBE. With shared crowding, 723 K. The precursor's carbon has no sink in the model's main runs, so any that stays shuts the face, and limits the growth by assumption. A lack of deposition by the precursor alone, or a window's upper end, is therefore no sign that it's stable. In the other limit, if its carbon can also become graphite with no barrier, which may be too easy, the precursor alone first goes on depositing at 475 °C in rev-vdW-DF2. Only bare C atoms and chains become graphite, so any other fragments can jam the face, and delay that by over 100 K.", "rev-vdW-DF2": 748.0, "r²SCAN+rVV10": 773.0, "optB88-vdW": 748.0}, {"member": "Ir(211)", "note": "In the model all sites are alike, and each fragment and top has the best place that was found, so on this face every site can act as the step's edge, and the terraces have no paths of their own. As the precursor lands, a ligand already lets go of much of its hold on the metal, so its binding includes that, and its first barriers aren't those of the whole molecule. Whether a search finds such a form is partly chance, and can make similar precursors' binding differ by over 2 eV. The precursor's carbon has no sink in the model's main runs, so any that stays shuts the face, and limits the growth by assumption. A lack of deposition by the precursor alone, or a window's upper end, is therefore no sign that it's stable. In the other limit, if its carbon can also become graphite with no barrier, which may be too easy, the precursor alone first goes on depositing at 375 °C in rev-vdW-DF2. Only bare C atoms and chains become graphite, so any other fragments can jam the face, and delay that by over 100 K.", "rev-vdW-DF2": 648.0, "r²SCAN+rVV10": 673.0, "optB88-vdW": 623.0, "RPBE": 548.0}]}, {"quantity": "the width of the film's window of self-limited growth up to 400 °C, in K (25 for each temperature in it)", "methods_and_checks": ["Our own mean-field simulations of thermal ALD on one face of the film, every 25 °C from 50 to 650 °C, with rate constants from plane-wave DFT: rev-vdW-DF2's structures and vibrations, and each functional's single points. Doses are 10 Pa of the precursor for 2 s and 100 Pa of each co-reactant for 10 s. optB88-vdW is close kin to rev-vdW-DF2, and RPBE has no dispersion, which can give a molecule a false barrier to landing. The model has only the film's own surface and buries free carbon only where a quantity says so, so it can miss the decomposition that ends a real window. It assumes that by-products never return, so that an uphill cycle can run, that a dose of Si or B limits itself, and that just one layer of a compound film can react in a cycle, and mixes freely. It also assumes that H and a co-reactant's own species don't crowd the precursor's, though in DFT's layers they do. Many windows rest on that, so a note gives rev-vdW-DF2's value with shared crowding where it differs. Each cycle has its own list of steps, whose choice can change a carbon-bearing precursor's growth hundreds of times, and decide whether there is any. A full layer can jam, since a step's products need their whole size in it, which can give a false lack of growth. Growth can be very sensitive to those sizes: making one residue 7% smaller cut one cycle's a hundredfold, and giving fragments that differ only in H their own sizes, in place of one, moved some onsets by over 200 K, in several functionals alike. Growth counts as the film's where it's near its composition, the precursor doesn't go on depositing with its residues, and no one foreign solid stays favoured, with over one atom a nm² of its foreign elements on the face, through all the doses (in unlimited growth, the precursor's) of the last cycle, or of most of the last ones where they swing. One usually is after some dose, so a real film may be impure. Growth doesn't count as self-limited where a longer dose of the precursor, or of a co-reactant with Al or Zn, was found to raise the deposit steeply, to several layers. All four functionals put every checked deposition from a halide, a carbonyl or RuO4 too far uphill, by about half of its enthalpy's mean size, so a lack of growth, or etching, may be false even where they agree. This model missed our pass mark against published processes (70% of each outcome right, and temperatures within 50 K, better than guessing their median and 75% in order). So did an earlier version, whose cases guided its changes. It ran at its own doses, on flat faces, and is fitted to no case, but wasn't built blind to any. Growth counted, self-limited or not, at any temperature that the paper tried, unless one foreign solid stayed favoured. The figures are rev-vdW-DF2's. Its new cases are too few for a pass. Of 6 processes that grew the metal, it grew it in 3, but all of those are just old cases with one more dose. In 6 that grew an oxide or a nitride, it grew no metal, but nothing else either. For 7 precursors, its temperatures of decomposition were a mean 219 K from the published ones (42% of the absolute temperature; +162 K with its sign), or 120 K (23%; +40 K) if their carbon can become graphite, against 85 K for guessing their median. Many of the published ones are only upper bounds, and one is disputed. On the old cases, which are no test of the changes, it grew the metal in 19 of the 24 that did (RPBE in 4, and rev-vdW-DF2 in 2 if every adsorbate crowds every other), and wrongly in 3 of the 11 that didn't. It was off by 78 K (16%; +58 K) in 18 lowest reported temperatures of growth, against 47 K for guessing, and by 267 K (50%; +255 K) in 8 of decomposition, or 126 K (24%; +37 K) with graphite, against 86 K. Temperatures outside 50 to 650 °C count as those ends, and without graphite 9 of the 15 precursors didn't decompose below 650 °C. Most of the processes that grew the metal burn the ligands of Ru, Rh or Ir, and none confirms the model's growth from a chloride, or of a silicide or an aluminide. The model also missed our pass mark on published processes for Co, Cu, Ni, Pt, W and four nitrides, with no silicide or aluminide among them. They were listed beforehand, but the model was then changed after runs on closely related cycles, and a few weren't calculated. In rev-vdW-DF2 it grew the metal in 13 of 15 that did (7 if every adsorbate crowds every other, and 4 in RPBE), though two of those were only a Cu precursor's own decomposition. The count stayed at 13 until more of nitrogen's steps were added, which made it 14, but that came after these results had been seen, so the gain is no test. It grew the metal in just 2 of 12 more that had been set aside as poorer tests. It grew a conducting nitride in 2 of 10 that did, and only from 450 °C. Of 28 that gave an oxide, another nitride or nothing, it wrongly grew the conductor in 11 (4 with that crowding), and nothing in 14. With O₂ or O₃ as the only co-reactant, all 12 processes of Co, Cu, Ni and W really gave oxides, but it gave the metal in 7. It was off by a mean 122 K (23% of the absolute temperature; +89 K with its sign) in 11 lowest reported temperatures of growth, most of all on the nitrides, against 79 K for guessing their median. In 11 temperatures of decomposition, many only bounds and none on Cu or Ni, it was off by 264 K (51%; +264 K), or 135 K (26%; +84 K) with graphite, against 66 K. Those figures count as 650 °C the 2 that didn't grow below that, and the 7 that didn't decompose (1 with graphite)."], "members": [{"member": "Ir(100)", "note": "The precursor's carbon has no sink in the model's main runs, so any that stays shuts the face, and limits the growth by assumption. A lack of deposition by the precursor alone, or a window's upper end, is therefore no sign that it's stable. In the other limit, if its carbon can also become graphite with no barrier, which may be too easy, the precursor alone first goes on depositing at 225 °C in rev-vdW-DF2. Only bare C atoms and chains become graphite, so any other fragments can jam the face, and delay that by over 100 K. At 300 and 375 °C in rev-vdW-DF2; 350 °C in r²SCAN+rVV10; 300 °C in optB88-vdW the cycles don't settle, but swing, and their mean is given. Such swings need the model's uniform layer, and may not be real.", "rev-vdW-DF2": 0.0, "r²SCAN+rVV10": 0.0, "optB88-vdW": 0.0, "RPBE": 0.0}, {"member": "Ir(111)", "note": "The precursor's carbon has no sink in the model's main runs, so any that stays shuts the face, and limits the growth by assumption. A lack of deposition by the precursor alone, or a window's upper end, is therefore no sign that it's stable. In the other limit, if its carbon can also become graphite with no barrier, which may be too easy, the precursor alone first goes on depositing at 475 °C in rev-vdW-DF2. Only bare C atoms and chains become graphite, so any other fragments can jam the face, and delay that by over 100 K. At 500 °C in rev-vdW-DF2 the cycles don't settle, but swing, and their mean is given. Such swings need the model's uniform layer, and may not be real.", "rev-vdW-DF2": 0.0, "r²SCAN+rVV10": 0.0, "optB88-vdW": 0.0, "RPBE": 0.0}, {"member": "Ir(211)", "note": "In the model all sites are alike, and each fragment and top has the best place that was found, so on this face every site can act as the step's edge, and the terraces have no paths of their own. As the precursor lands, a ligand already lets go of much of its hold on the metal, so its binding includes that, and its first barriers aren't those of the whole molecule. Whether a search finds such a form is partly chance, and can make similar precursors' binding differ by over 2 eV. The precursor's carbon has no sink in the model's main runs, so any that stays shuts the face, and limits the growth by assumption. A lack of deposition by the precursor alone, or a window's upper end, is therefore no sign that it's stable. In the other limit, if its carbon can also become graphite with no barrier, which may be too easy, the precursor alone first goes on depositing at 375 °C in rev-vdW-DF2. Only bare C atoms and chains become graphite, so any other fragments can jam the face, and delay that by over 100 K. At 375 to 400 and 450 °C in rev-vdW-DF2; 475 °C in r²SCAN+rVV10; 400 and 475 °C in optB88-vdW the cycles don't settle, but swing, and their mean is given. Such swings need the model's uniform layer, and may not be real.", "rev-vdW-DF2": 0.0, "r²SCAN+rVV10": 0.0, "optB88-vdW": 0.0, "RPBE": 0.0}], "agreement": {"margin": 25.0, "all methods but RPBE": {"on_each_member's_sign": {"agree": 0, "disagree": 0, "too_close_to_tell": 3}, "on_each_pair's_order": {"agree": 0, "disagree": 0, "too_close_to_tell": 3}}, "all methods": {"on_each_member's_sign": {"agree": 0, "disagree": 0, "too_close_to_tell": 3}, "on_each_pair's_order": {"agree": 0, "disagree": 0, "too_close_to_tell": 3}}, "r²SCAN+rVV10 against rev-vdW-DF2": {"on_each_member's_sign": {"agree": 0, "disagree": 0, "too_close_to_tell": 3}, "on_each_pair's_order": {"agree": 0, "disagree": 0, "too_close_to_tell": 3}, "mean_difference": 0.0, "mean_absolute_difference_as_percent_of_the_mean_size": null, "mean_absolute_difference_in_changes_between_members_as_percent_of_their_mean_size": null}, "optB88-vdW against rev-vdW-DF2": {"on_each_member's_sign": {"agree": 0, "disagree": 0, "too_close_to_tell": 3}, "on_each_pair's_order": {"agree": 0, "disagree": 0, "too_close_to_tell": 3}, "mean_difference": 0.0, "mean_absolute_difference_as_percent_of_the_mean_size": null, "mean_absolute_difference_in_changes_between_members_as_percent_of_their_mean_size": null}, "RPBE against rev-vdW-DF2": {"on_each_member's_sign": {"agree": 0, "disagree": 0, "too_close_to_tell": 3}, "on_each_pair's_order": {"agree": 0, "disagree": 0, "too_close_to_tell": 3}, "mean_difference": 0.0, "mean_absolute_difference_as_percent_of_the_mean_size": null, "mean_absolute_difference_in_changes_between_members_as_percent_of_their_mean_size": null}}}]}